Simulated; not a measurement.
{"material": "Pnma Sb₂Se₃(100) on P-1 Nb₂Se₉(001)", "family": "junctions of semiconductors and insulators", "design": {"substrate": "Nb2Se9", "film": "Sb2Se3", "fit": 1}, "method": "One abrupt interface between two stoichiometric slabs in vacuum, at 0 K, with the film strained to the substrate. Indices are on the axes of each space group's standard setting. Each crystal was relaxed beforehand in r²SCAN+rVV10 in VASP. The learned potential PET-MAD ranked its faces and endings, and with D3 chose the arrangement, and but for magnetic metals and some other magnets set the film's thinning and inner displacements and each slab's far face, which DFT holds as they are. r²SCAN+rVV10 in our DFT code (PAW, 480 eV, dipole correction) relaxed up to 6 Å on each side of the interface, and the same atoms of each slab alone, for up to three pairs of endings. The values are those of the pair with the highest work of separation less the cost of its two cuts, which is the potential's less what the bare slabs gain in DFT. Band edges are those of the unstrained bulk crystals in HSE06, plus any spin–orbit shift from r²SCAN in VASP, lined up by the atoms' potentials in each slab's middle, and followed to the interface along any field there.", "check_against_measurements": {"summary": "The valence offsets were compared with published measurements on 103 pairs, whatever face was measured, and the conduction offsets on 40, many of them derived from measured gaps. They were 0.91 and 0.93 eV off (root mean square). Half of the valence offsets were within 0.38 eV, but 19 missed by over 1 eV, and the worst by 3.9 eV. Sorted afterwards, those with a face that is said to be made neutral by a partly filled plane, or with a warning of a field, did no better than predicting no change, and those with a gap of over 6 eV were about 1.2 eV off. The work and the dipole are unchecked. About a fifth of the library was added after this comparison: most of its magnets, ordered alloys and semimetals, every crystal of over 24 atoms, and those with Pr, Nd or a noble gas.", "properties": {"valence offset": {"bar": "missed, with a mean error in a change of 0.92 eV, against a bar of 0.35 and 1.76 for predicting no change", "least_change_taken_as_resolved": "0.95 eV"}, "conduction offset": {"bar": "missed, with a mean error in a change of 0.70 eV, against a bar of 0.35 and 1.42 for predicting no change", "least_change_taken_as_resolved": "0.95 eV"}}}, "warnings": ["Nothing tests how far the two crystals would react in time, or whether this interface could be grown. Other faces, endings or oxygen contents can give very different values."], "caution": "Some of these results are doubtful; see the notes after them.", "substrate": {"formula": "Nb2Se9", "space_group": "P-1", "lattice_lengths_A": [8.204, 8.385, 8.469], "face": "(001)", "cells_in_the_ending": 1, "outer_planes_before_relaxing": "Se₂, NbSe₂ at 2.3 Å (the cut goes through a plane of Se₄, and leaves it partly filled, with Se₂)", "on_the_relaxed_bare_face": "each element's outermost atom lies at a depth of 0.0 Å for Se and 2.1 Å for Nb", "hse06_gap_eV": 1.49, "r2scan_rvv10_gap_without_spin_orbit_coupling_eV": 0.92, "spin_orbit_coupling_included": true, "bare_ionisation_energy_eV": 6.04, "bare_electron_affinity_eV": 4.55}, "film": {"formula": "Sb2Se3", "space_group": "Pnma", "lattice_lengths_A": [11.993, 3.991, 11.636], "face": "(100)", "cells_in_the_ending": 1, "outer_planes_before_relaxing": "Se, SbSe at 0.9 Å, SbSe at 2.0 Å, SbSe at 3.0 Å", "on_the_relaxed_bare_face": "each element's outermost atom lies at a depth of 0.0 Å for Se and 0.9 Å for Sb", "note": "The lattice lengths are the unstrained crystal's, and the bare levels the strained film's.", "hse06_gap_eV": 1.34, "r2scan_rvv10_gap_without_spin_orbit_coupling_eV": 1.12, "spin_orbit_coupling_included": true, "bare_ionisation_energy_eV": 5.47, "bare_electron_affinity_eV": 4.13}, "fit": "3 cells of Sb₂Se₃(100) on 2 of Nb₂Se₉(001), with [001] along [110], in 137.5 Å² and 252 atoms; the film is strained by +0.5% and −1.9% in the plane and +0.8% along its normal", "values": {"valence_offset_eV": 0.25, "conduction_offset_eV": 0.1, "work_of_separation_J_per_m2": 0.21, "shortest_distance_across_A": 3.24, "interface_dipole_eV": -0.32, "alignment": "between types I and II, as the two conduction edges are nearly level"}, "standard_errors": {}, "definitions": {"valence_offset_eV": "The film's valence edge less the substrate's.", "conduction_offset_eV": "The film's conduction edge less the substrate's.", "work_of_separation_J_per_m2": "The energy to part the interface into two relaxed slabs, with the film still strained.", "shortest_distance_across_A": "The shortest distance between an atom of the substrate and one of the film.", "interface_dipole_eV": "How far joining raises the film's levels against the substrate's, from where a common vacuum level puts them."}, "search": ["the learned potential PET-MAD, with D3's dispersion, relaxed 32 placings, and has a work of separation of 0.17 J/m² for this one", "Nb₂Se₉ ends, before relaxing and in one cell of its face, in Se₂, NbSe₂ at 2.3 Å (the cut goes through a plane of Se₄, and leaves it partly filled, with Se₂)", "Sb₂Se₃ ends, before relaxing and in one cell of its face, in Se, SbSe at 0.9 Å, SbSe at 2.0 Å, SbSe at 3.0 Å"], "other_endings": [], "bonding": "shortest distance across 3.24 Å (Sb–Se, the film's atom first); contacts within 1.17 times their covalent radii and 0.7 Å of both atoms' shortest: none", "structure": {"cell_A": [[7.875, 8.379, 0.0], [-8.532, 8.379, 0.0], [0.0, 0.0, 67.2]], "symbols": "Se Se Se Se Nb Se Se Se Nb Se Se Se Se Nb Se Se Se Se Se Nb Se Se Se Se Nb Se Se Se Se Se Nb Se Se Se Se Nb Se Se Se Se Se Nb Se Se Se Se Nb Se Se Se Se Se Nb Se Se Se Se Nb Se Se Se Nb Se Se Se Se Se Se Se Se Nb Se Se Se Nb Se Se Se Se Nb Se Se Se Se Se Nb Se Se Se Se Nb Se Se Se Se Se Nb Se Se Se Se Nb Se Se Se Se Se Nb Se Se Se Se Nb Se Se Se Se Se Nb Se Se Se Se Nb Se Se Se Nb Se Se Se Se Se Sb Se Se Sb Sb Se Se Sb Se Se Sb Se Se Sb Sb Se Se Sb Se Se Sb Se Se Sb Sb Se Se Sb Se Se Sb Se Se Sb Sb Se Se Sb Se Se Sb Se Se Sb Sb Se Se Sb Se Se Sb Se Se Sb Sb Se Se Sb Se Se Sb Se Se Sb Sb Se Se Sb Se Se Sb Se Se Sb Sb Se Se Sb Se Se Sb Se Se Sb Sb Se Se Sb Se Se Sb Se Se Sb Sb Se Se Sb Se Se Sb Se Se Sb Sb Se Se Sb Se Se Sb Se Se Sb Sb Se Se Sb Se", "substrate_atoms": 132, "positions_from_the_learned_potential_A": [[-3.86, 12.46, 7.24], [-1.9, 11.23, 7.28], [1.27, 1.84, 9.32], [-4.36, 8.83, 9.16], [-3.46, 11.03, 9.28], [2.61, 3.65, 10.0], [-1.27, 10.49, 10.56], [1.62, 7.34, 11.49], [-5.66, 9.83, 11.48], [-3.37, 11.29, 11.83], [0.77, 2.37, 12.76], [3.61, 7.69, 12.63], [7.1, 7.56, 13.41], [-6.81, 8.52, 13.82], [-5.72, 10.86, 13.95], [-2.28, 8.78, 15.05], [1.56, 6.19, 15.24], [-3.43, 13.6, 15.27], [-1.4, 12.49, 15.36], [-1.35, 15.05, 16.01], [0.46, 0.72, 16.13], [2.6, 8.11, 16.15], [2.4, 3.19, 17.55], [-3.66, 10.59, 17.57], [-2.51, 13.01, 17.69], [6.08, 7.2, 18.33], [-0.09, 6.08, 18.42], [3.45, 5.12, 18.45], [-1.25, 10.9, 18.64], [-5.92, 8.7, 19.81], [-4.94, 11.15, 19.86], [-2.44, 12.14, 20.28], [1.4, 3.68, 21.01], [-3.96, 8.98, 21.02], [-0.45, 8.9, 21.75], [-6.15, 9.89, 22.17], [3.36, 3.96, 22.22], [-1.64, 10.15, 23.39], [2.19, 7.55, 23.58], [5.73, 6.58, 23.61], [-0.76, 13.85, 23.7], [-0.71, 16.41, 24.34], [1.1, 2.08, 24.46], [-4.97, 9.48, 24.48], [3.04, 4.55, 25.88], [-3.02, 11.95, 25.9], [-1.87, 14.37, 26.02], [-1.49, 8.56, 26.67], [0.54, 7.45, 26.76], [4.09, 6.48, 26.79], [-0.61, 12.26, 26.98], [-5.34, 10.16, 28.02], [-4.29, 12.52, 28.21], [-1.79, 13.47, 28.62], [2.07, 4.97, 29.49], [-3.31, 10.28, 29.16], [0.7, 1.66, 29.94], [-5.41, 11.13, 30.49], [4.08, 5.23, 30.62], [-1.56, 9.93, 31.4], [-5.25, 8.79, 31.71], [0.81, 1.37, 32.43], [1.85, 3.45, 32.99], [-3.84, 10.45, 32.59], [-1.03, 9.49, 34.7], [-7.41, 7.79, 33.99], [-3.53, 4.09, 7.24], [-1.57, 2.85, 7.28], [0.94, 10.22, 9.32], [3.85, 8.83, 9.16], [4.74, 11.03, 9.28], [2.28, 12.03, 10.0], [-0.95, 2.11, 10.56], [-6.58, 7.34, 11.49], [2.55, 9.83, 11.48], [4.83, 11.29, 11.83], [0.44, 10.75, 12.76], [-4.59, 7.69, 12.63], [-1.1, 7.56, 13.41], [1.4, 8.52, 13.82], [2.48, 10.86, 13.95], [5.93, 8.78, 15.05], [1.23, 14.57, 15.24], [-3.1, 5.22, 15.27], [-1.07, 4.11, 15.36], [-1.02, 6.67, 16.01], [0.13, 9.1, 16.13], [-5.6, 8.11, 16.15], [2.08, 11.57, 17.55], [4.54, 10.59, 17.57], [-2.18, 4.63, 17.69], [-2.13, 7.2, 18.33], [-0.42, 14.46, 18.42], [-4.75, 5.12, 18.45], [-0.92, 2.52, 18.64], [2.28, 8.7, 19.81], [3.26, 11.15, 19.86], [-2.11, 3.76, 20.28], [1.07, 12.06, 21.01], [4.24, 8.98, 21.02], [-0.12, 0.53, 21.75], [2.05, 9.89, 22.17], [3.03, 12.34, 22.22], [-1.31, 1.77, 23.39], [-6.01, 7.55, 23.58], [-2.47, 6.58, 23.61], [-0.43, 5.47, 23.7], [-0.38, 8.04, 24.34], [0.77, 10.46, 24.46], [3.24, 9.48, 24.48], [2.71, 12.93, 25.88], [-2.7, 3.57, 25.9], [-1.54, 5.99, 26.02], [6.71, 8.56, 26.67], [0.21, 15.83, 26.76], [-4.12, 6.48, 26.79], [-0.28, 3.88, 26.98], [2.91, 10.14, 28.08], [-3.96, 4.12, 28.22], [-1.46, 5.12, 28.61], [1.66, 13.25, 29.37], [4.95, 10.34, 29.38], [0.65, 9.41, 30.22], [2.77, 11.15, 30.56], [-4.26, 5.3, 30.55], [-1.3, 2.61, 31.46], [3.19, 9.04, 32.13], [0.63, 9.83, 32.72], [1.31, 12.1, 32.81], [4.39, 10.98, 32.76], [6.95, 8.88, 34.04], [0.86, 8.11, 34.59], [-3.72, 8.78, 59.96], [-6.32, 8.97, 59.07], [-3.05, 12.39, 59.12], [1.55, 14.47, 57.92], [-2.5, 10.11, 57.88], [-1.37, 14.28, 56.95], [-5.62, 9.67, 56.69], [-0.98, 11.84, 55.83], [-5.54, 6.91, 55.59], [-0.35, 15.38, 54.76], [-2.87, 9.79, 53.79], [-3.05, 12.48, 53.01], [-6.29, 9.08, 52.8], [-0.28, 12.46, 51.89], [-3.92, 8.64, 51.61], [-0.15, 15.56, 50.9], [-3.78, 11.73, 50.62], [-5.65, 6.75, 49.71], [-1.02, 11.71, 49.5], [-1.2, 14.41, 48.72], [-3.71, 8.83, 47.75], [-6.37, 8.92, 46.96], [-3.13, 12.33, 46.76], [1.58, 14.52, 45.84], [-2.66, 9.97, 45.56], [-1.4, 14.23, 44.85], [-5.64, 9.67, 44.58], [-0.93, 11.87, 43.67], [-5.56, 6.9, 43.45], [-0.35, 15.38, 42.67], [-2.86, 9.8, 41.72], [-3.03, 12.46, 40.88], [-6.34, 9.02, 40.65], [-0.26, 12.45, 39.78], [-3.88, 8.67, 39.55], [-0.0, 15.64, 38.59], [-3.81, 11.66, 38.54], [-5.57, 6.77, 37.36], [-0.96, 11.67, 37.39], [-1.23, 14.3, 36.52], [1.97, 3.2, 59.96], [-0.63, 3.39, 59.07], [2.64, 6.81, 59.12], [7.23, 8.88, 57.92], [3.19, 4.52, 57.88], [4.32, 8.69, 56.95], [0.07, 4.09, 56.69], [4.71, 6.26, 55.83], [0.15, 1.32, 55.59], [5.34, 9.79, 54.76], [2.82, 4.2, 53.79], [2.64, 6.89, 53.01], [-0.6, 3.49, 52.8], [5.41, 6.88, 51.89], [1.77, 3.05, 51.61], [5.54, 9.97, 50.9], [1.9, 6.15, 50.62], [0.04, 1.16, 49.71], [4.67, 6.13, 49.5], [4.49, 8.83, 48.72], [1.98, 3.24, 47.75], [-0.69, 3.33, 46.96], [2.56, 6.74, 46.76], [7.27, 8.94, 45.84], [3.03, 4.38, 45.56], [4.29, 8.64, 44.85], [0.05, 4.09, 44.58], [4.75, 6.28, 43.67], [0.13, 1.32, 43.45], [5.34, 9.79, 42.67], [2.82, 4.19, 41.72], [2.67, 6.91, 40.87], [-0.66, 3.45, 40.65], [5.42, 6.88, 39.74], [1.79, 3.08, 39.54], [5.68, 10.08, 38.59], [1.86, 6.09, 38.55], [0.13, 1.21, 37.4], [4.72, 6.13, 37.38], [4.43, 8.77, 36.5], [-0.88, 5.99, 59.96], [-3.47, 6.18, 59.07], [-0.2, 9.6, 59.12], [4.39, 11.68, 57.92], [0.34, 7.31, 57.88], [1.47, 11.49, 56.95], [-2.78, 6.88, 56.69], [1.87, 9.05, 55.83], [-2.69, 4.11, 55.59], [2.49, 12.58, 54.76], [-0.03, 6.99, 53.79], [-0.2, 9.69, 53.01], [-3.45, 6.28, 52.8], [2.56, 9.67, 51.89], [-1.08, 5.85, 51.61], [2.69, 12.76, 50.9], [-0.94, 8.94, 50.62], [-2.8, 3.95, 49.71], [1.82, 8.92, 49.5], [1.64, 11.62, 48.72], [-0.87, 6.03, 47.75], [-3.53, 6.12, 46.96], [-0.29, 9.54, 46.76], [4.42, 11.73, 45.84], [0.18, 7.18, 45.56], [1.44, 11.44, 44.85], [-2.8, 6.88, 44.58], [1.91, 9.08, 43.67], [-2.72, 4.11, 43.45], [2.49, 12.58, 42.67], [0.0, 7.0, 41.73], [-0.12, 9.74, 40.87], [-3.48, 6.26, 40.68], [2.61, 9.69, 39.88], [-1.04, 5.89, 39.55], [2.84, 12.86, 38.61], [-0.96, 8.89, 38.56], [-2.72, 4.0, 37.35], [1.88, 8.95, 37.46], [1.65, 11.56, 36.54]], "relaxed_positions_A": [[-3.86, 12.46, 7.24], [-1.9, 11.23, 7.28], [1.27, 1.84, 9.32], [-4.36, 8.83, 9.16], [-3.46, 11.03, 9.28], [2.61, 3.65, 10.0], [-1.27, 10.49, 10.56], [1.62, 7.34, 11.49], [-5.66, 9.83, 11.48], [-3.37, 11.29, 11.83], [0.77, 2.37, 12.76], [3.61, 7.69, 12.63], [7.1, 7.56, 13.41], [-6.81, 8.52, 13.82], [-5.72, 10.86, 13.95], [-2.28, 8.78, 15.05], [1.56, 6.19, 15.24], [-3.43, 13.6, 15.27], [-1.4, 12.49, 15.36], [-1.35, 15.05, 16.01], [0.46, 0.72, 16.13], [2.6, 8.11, 16.15], [2.4, 3.19, 17.55], [-3.66, 10.59, 17.57], [-2.51, 13.01, 17.69], [6.08, 7.2, 18.33], [-0.09, 6.08, 18.42], [3.45, 5.12, 18.45], [-1.25, 10.9, 18.64], [-5.92, 8.7, 19.81], [-4.94, 11.15, 19.86], [-2.44, 12.14, 20.28], [1.4, 3.68, 21.01], [-3.96, 8.98, 21.02], [-0.45, 8.9, 21.75], [-6.15, 9.89, 22.17], [3.36, 3.96, 22.22], [-1.64, 10.15, 23.39], [2.19, 7.55, 23.58], [5.73, 6.58, 23.61], [-0.76, 13.85, 23.7], [-0.71, 16.41, 24.34], [1.1, 2.08, 24.46], [-4.97, 9.48, 24.48], [3.04, 4.55, 25.88], [-3.02, 11.95, 25.9], [-1.87, 14.37, 26.02], [-1.49, 8.56, 26.67], [0.54, 7.45, 26.76], [4.09, 6.48, 26.79], [-0.61, 12.26, 26.98], [-5.2, 10.09, 28.02], [-4.3, 12.49, 28.18], [-1.8, 13.52, 28.61], [1.95, 4.85, 29.31], [-3.29, 10.31, 29.4], [0.76, 1.26, 29.79], [-5.54, 11.08, 30.49], [3.89, 5.2, 30.55], [-1.4, 11.18, 31.36], [-5.25, 8.95, 32.13], [0.61, 1.12, 32.16], [1.48, 3.44, 32.75], [-4.21, 10.96, 32.75], [-1.27, 9.44, 34.38], [-7.82, 7.14, 33.11], [-3.53, 4.09, 7.24], [-1.57, 2.85, 7.28], [0.94, 10.22, 9.32], [3.85, 8.83, 9.16], [4.74, 11.03, 9.28], [2.28, 12.03, 10.0], [-0.95, 2.11, 10.56], [-6.58, 7.34, 11.49], [2.55, 9.83, 11.48], [4.83, 11.29, 11.83], [0.44, 10.75, 12.76], [-4.59, 7.69, 12.63], [-1.1, 7.56, 13.41], [1.4, 8.52, 13.82], [2.48, 10.86, 13.95], [5.93, 8.78, 15.05], [1.23, 14.57, 15.24], [-3.1, 5.22, 15.27], [-1.07, 4.11, 15.36], [-1.02, 6.67, 16.01], [0.13, 9.1, 16.13], [-5.6, 8.11, 16.15], [2.08, 11.57, 17.55], [4.54, 10.59, 17.57], [-2.18, 4.63, 17.69], [-2.13, 7.2, 18.33], [-0.42, 14.46, 18.42], [-4.75, 5.12, 18.45], [-0.92, 2.52, 18.64], [2.28, 8.7, 19.81], [3.26, 11.15, 19.86], [-2.11, 3.76, 20.28], [1.07, 12.06, 21.01], [4.24, 8.98, 21.02], [-0.12, 0.53, 21.75], [2.05, 9.89, 22.17], [3.03, 12.34, 22.22], [-1.31, 1.77, 23.39], [-6.01, 7.55, 23.58], [-2.47, 6.58, 23.61], [-0.43, 5.47, 23.7], [-0.38, 8.04, 24.34], [0.77, 10.46, 24.46], [3.24, 9.48, 24.48], [2.71, 12.93, 25.88], [-2.7, 3.57, 25.9], [-1.54, 5.99, 26.02], [6.71, 8.56, 26.67], [0.21, 15.83, 26.76], [-4.12, 6.48, 26.79], [-0.28, 3.88, 26.98], [3.04, 10.1, 28.24], [-3.95, 4.17, 28.23], [-1.46, 5.15, 28.61], [1.77, 13.44, 29.48], [5.0, 10.44, 29.44], [0.37, 10.15, 30.06], [2.82, 11.29, 30.62], [-4.09, 5.36, 30.6], [-0.97, 3.11, 32.34], [2.92, 8.96, 31.9], [0.5, 9.97, 32.61], [1.59, 12.06, 33.0], [4.22, 10.71, 32.87], [6.47, 7.99, 32.65], [0.66, 8.1, 34.31], [-3.76, 8.66, 59.64], [-6.36, 8.85, 58.75], [-3.08, 12.27, 58.8], [1.51, 14.35, 57.6], [-2.54, 9.99, 57.56], [-1.41, 14.16, 56.63], [-5.66, 9.55, 56.37], [-1.01, 11.73, 55.51], [-5.57, 6.79, 55.27], [-0.39, 15.26, 54.44], [-2.91, 9.67, 53.47], [-3.09, 12.36, 52.69], [-6.33, 8.96, 52.48], [-0.32, 12.34, 51.57], [-3.96, 8.52, 51.29], [-0.19, 15.44, 50.58], [-3.82, 11.61, 50.3], [-5.69, 6.63, 49.39], [-1.06, 11.59, 49.18], [-1.24, 14.3, 48.4], [-3.75, 8.71, 47.43], [-6.41, 8.8, 46.64], [-3.17, 12.21, 46.44], [1.54, 14.41, 45.52], [-2.7, 9.85, 45.24], [-1.44, 14.11, 44.53], [-5.68, 9.55, 44.26], [-0.97, 11.75, 43.35], [-5.6, 6.79, 43.13], [-0.39, 15.26, 42.35], [-2.91, 9.68, 41.42], [-3.06, 12.38, 40.61], [-6.37, 8.95, 40.33], [-0.32, 12.36, 39.55], [-3.92, 8.59, 39.25], [-0.03, 15.58, 38.28], [-3.86, 11.58, 38.27], [-5.6, 6.65, 37.08], [-1.01, 11.6, 37.15], [-1.26, 14.23, 36.23], [1.93, 3.08, 59.64], [-0.67, 3.27, 58.75], [2.6, 6.69, 58.8], [7.2, 8.76, 57.6], [3.15, 4.4, 57.56], [4.28, 8.57, 56.63], [0.03, 3.97, 56.37], [4.67, 6.14, 55.51], [0.11, 1.2, 55.27], [5.3, 9.67, 54.44], [2.78, 4.08, 53.47], [2.6, 6.78, 52.69], [-0.64, 3.37, 52.48], [5.37, 6.76, 51.57], [1.73, 2.94, 51.29], [5.5, 9.85, 50.58], [1.87, 6.03, 50.3], [0.0, 1.04, 49.39], [4.63, 6.01, 49.18], [4.45, 8.71, 48.4], [1.94, 3.12, 47.43], [-0.73, 3.21, 46.64], [2.52, 6.63, 46.44], [7.23, 8.82, 45.52], [2.99, 4.27, 45.24], [4.25, 8.53, 44.53], [0.01, 3.97, 44.26], [4.72, 6.16, 43.35], [0.09, 1.2, 43.13], [5.3, 9.67, 42.35], [2.76, 4.08, 41.43], [2.64, 6.81, 40.62], [-0.7, 3.36, 40.33], [5.38, 6.77, 39.5], [1.77, 3.01, 39.24], [5.68, 9.99, 38.29], [1.84, 6.0, 38.27], [0.09, 1.1, 37.01], [4.7, 6.08, 37.12], [4.43, 8.67, 36.22], [-0.92, 5.87, 59.64], [-3.51, 6.06, 58.75], [-0.24, 9.48, 58.8], [4.35, 11.56, 57.6], [0.3, 7.2, 57.56], [1.43, 11.37, 56.63], [-2.82, 6.76, 56.37], [1.83, 8.93, 55.51], [-2.73, 3.99, 55.27], [2.46, 12.46, 54.44], [-0.06, 6.87, 53.47], [-0.24, 9.57, 52.69], [-3.49, 6.16, 52.48], [2.52, 9.55, 51.57], [-1.12, 5.73, 51.29], [2.65, 12.64, 50.58], [-0.98, 8.82, 50.3], [-2.84, 3.83, 49.39], [1.79, 8.8, 49.18], [1.61, 11.5, 48.4], [-0.91, 5.91, 47.43], [-3.57, 6.01, 46.64], [-0.33, 9.42, 46.44], [4.38, 11.61, 45.52], [0.15, 7.06, 45.24], [1.4, 11.32, 44.53], [-2.84, 6.76, 44.26], [1.87, 8.96, 43.35], [-2.75, 3.99, 43.13], [2.46, 12.46, 42.35], [-0.06, 6.89, 41.43], [-0.17, 9.63, 40.62], [-3.51, 6.18, 40.38], [2.6, 9.59, 39.62], [-1.07, 5.79, 39.25], [2.83, 12.79, 38.41], [-0.96, 8.82, 38.27], [-2.79, 3.9, 37.08], [1.87, 8.88, 37.22], [1.6, 11.46, 36.36]], "largest_force_eV_per_A": 0.184}, "notes_on_the_results": {"warnings": ["Alone, the slab of Nb₂Se₉ has states deep in its gap, as a face that isn't fully reconstructed does. Its bare levels, the dipole and the work may therefore be far from a real surface's, and so may the line-up where the crystals hardly bond.", "The joined cell has next to no gap in r²SCAN, so the offsets depend on how the states there are filled.", "The joined cell has rearranged, moving an atom of Se in Nb₂Se₉ by 3.2 Å, and another search could end elsewhere.", "Alone, the slab of Nb₂Se₉ has rearranged, moving an atom of Se by 1.4 Å. Its bare levels are that slab's, and the work is measured against it.", "Relaxation hadn't settled in the joined cell (0.18 eV/Å)."]}, "run_times": ["structure search with the learned potential PET-MAD and D3 (252 atoms): 690 s on 16 vCPUs (AMD EPYC).", "r²SCAN+rVV10 potentials and edges of a bulk crystal in our DFT code, 2 runs (20 to 22 atoms): 24 to 27 s each on 16 vCPUs (AMD EPYC).", "HSE06 band edges of a bulk crystal in our DFT code (22 atoms): 25 s on 60 vCPUs (AMD EPYC).", "HSE06 band edges of a bulk crystal in our DFT code (20 atoms): 43 s on 16 vCPUs (AMD EPYC).", "r²SCAN+rVV10 relaxation of a slab in our DFT code, 5 runs (120 to 252 atoms): 189 to 4,092 s each on 16 vCPUs (Intel Xeon).", "r²SCAN+rVV10 single point of a slab in our DFT code, 3 runs (120 to 252 atoms): 68 to 514 s each on 16 vCPUs (Intel Xeon)."]}